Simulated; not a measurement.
{"formula": "PtSiS", "space_group": "P2_13", "property": "orbital make-up of the electronic states", "method": {"name": "r²SCAN, with Löwdin's projections of the states", "program": "our DFT code", "known_error": "In our tests on 61 crystals, our DFT code and VASP agreed within 0.05 eV on a centre and 1 point on a share nine times in ten, but another choice of orbitals often changes a share by 10 to 60% of itself, and typically moves a centre by 0.1 eV, or by 0.3 for an early metal's d and 0.7 for a metal's p."}, "notes": ["Our DFT code projects the states on free atoms' orbitals, made orthogonal by Löwdin's method, and our own script averages over energy, so counts and shares are approximate.", "A shell's centre is the mean energy of the middle 80% of its filled states, over all its element's atoms, and its marks are the means around their 10% and 90% points. Its count includes its share of the bonds, so a formally empty shell has one too.", "Energies are from the valence-band top, and states are counted down to −12 eV, or −17 for Si 3p and S 3p. A shell may have gaps between its marks, so its centre is a mean and needn't be a level. Weight in a distant band can pull a mark far out, and the centre too.", "The shares of the highest filled and the lowest empty state are means over any states that are degenerate with them. Those within 0.3 eV can differ, since a flatter band nearby can outweigh that state.", "The rest of the states lies in shells that aren't named, such as most elements' outer s, or in no orbital, as between the atoms. Most metals' empty p shells aren't projected on, so their neighbours' counts and shares take in part of that weight.", "These states are calculated without spin–orbit coupling, which would split Pt 5d.", "The remaining notes are on the crystal's structure and ground state.", "The gap in r²SCAN is typically 20 to 30% too narrow, by our tests."], "structure": {"cell": {"a": 5.808}, "sites": [["Pt", "4a", 0.2597, 0.2597, 0.2597], ["Si", "4a", 0.8574, 0.8574, 0.8574], ["S", "4a", 0.6374, 0.6374, 0.6374]], "relaxed_in": "r²SCAN", "starting_structure": "a guess, made by putting other elements into another crystal's structure, and relaxing or resizing it with learned potentials"}, "values": {"filled_shells": {"Pt 5d": {"electrons_per_atom": 8.7, "centre_eV": -3.69, "lower_mark_eV": -6.1, "upper_mark_eV": -1.9}, "Si 3p": {"electrons_per_atom": 2.5, "centre_eV": -3.72, "lower_mark_eV": null, "upper_mark_eV": -0.8}, "S 3p": {"electrons_per_atom": 4.5, "centre_eV": -3.97, "lower_mark_eV": -7.3, "upper_mark_eV": -0.8}}, "shares_within_0.3_eV_of_the_valence_band_top_percent": {"S 3p": 50, "Si 3p": 27, "Pt 5d": 13, "the rest": 10}, "shares_within_0.3_eV_of_the_conduction_band_bottom_percent": {"Pt 5d": 33, "S 3p": 20, "Si 3p": 17, "the rest": 29}, "shares_of_the_highest_filled_state_percent": {"S 3p": 54, "Si 3p": 25, "Pt 5d": 12, "the rest": 9}, "shares_of_the_lowest_empty_state_percent": {"Pt 5d": 36, "S 3p": 21, "Si 3p": 13, "the rest": 29}}, "ground_state": {"method": "r²SCAN", "program": "our DFT code", "energy_above_hull_meV_per_atom": 36, "magnetic_order": "none"}, "notes_on_the_results": {"notes": ["Part of Si 3p lies far down, among the s bands, which pull its lower mark down to −9.6 eV, so that isn't given as a value.", "The remaining notes are on the crystal's structure and ground state.", "The crystal lies 36 meV per atom above another structure of this formula, one built by analogy with a form of PtGeS, in space group Pca2_1."]}, "run_times": {"this_property": ["Our DFT code, r²SCAN single point with density of states (12 atoms, 5×5×5 k-mesh, 10×10×10 k-mesh for the density of states): 16 s on 16 vCPUs (AMD EPYC)."]}}